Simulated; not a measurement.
{"series": "Guests at the Σ5 (001) twist boundary of Cu (fcc)", "what_changes": "the guest", "about": "These values are gathered from the members' own records, and the series may have further members that aren't given here. A pair of members is compared in the methods that have both. The methods disagree on it if two put it in opposite orders, each by more than any stated margin, and it's otherwise too close to tell if one is within that margin. Signs are counted likewise. A percentage is null where the mean size is within the margin. Agreement between methods doesn't show that they're right.", "quantities": [{"quantity": "segregation energy, in eV: the guest's lowest form at the boundary less its lowest in the bulk, so negative where it's bound", "methods_and_checks": [{"for": ["H", "B", "C", "N", "O", "F", "Mg", "Al", "Si", "P", "S", "Cl", "Sc", "Ti", "Ni", "Zn", "Ga", "Ge", "Y", "Zr", "Ru", "Pd", "Ag", "In", "Sb", "Hf", "Ta", "Au", "Bi"], "about": "r²SCAN relaxations, from a learned potential's search, with the other methods as single points on those structures, scaled to their own lattices. They're at 0 K, with one guest in a small periodic cell. In our tests on 14 cases in metals, twice the area moved the lowest segregation energy by 0.04 eV on average (6% of the mean size, and at most 0.20 eV), and the change in the work of separation by 0.05 eV on average (5% of the mean size, and at most 0.39 eV). Harder searches on other potentials found a form over 0.05 eV lower, in the bulk or at the boundary, in none of 40 random cases, and on the faces in 1 of 40. This sort missed its lab check, of segregation energies in metals. Differences between guests' enthalpies in one metal were off by 0.43 eV, or 139% of their measured size. The median of three of our higher-energy boundaries stood for a polycrystal. Ours is the lowest site's energy at 0 K, while a measurement is made hot, and averages over many sites."}, {"for": ["Mn", "Co"], "about": "r²SCAN relaxations, from a learned potential's search, with the other methods as single points on those structures, scaled to their own lattices. They're at 0 K, with one guest in a small periodic cell. In our tests on 14 cases in metals, twice the area moved the lowest segregation energy by 0.04 eV on average (6% of the mean size, and at most 0.20 eV), and the change in the work of separation by 0.05 eV on average (5% of the mean size, and at most 0.39 eV). Harder searches on other potentials found a form over 0.05 eV lower, in the bulk or at the boundary, in none of 40 random cases, and on the faces in 1 of 40. This sort missed its lab check, of segregation energies in metals. Differences between guests' enthalpies in one metal were off by 0.43 eV, or 139% of their measured size. The median of three of our higher-energy boundaries stood for a polycrystal. Ours is the lowest site's energy at 0 K, while a measurement is made hot, and averages over many sites."}], "members": [{"member": "H", "r²SCAN": -0.19, "PBEsol": -0.14, "RPBE": -0.15}, {"member": "B", "r²SCAN": -1.58, "PBEsol": -1.63, "RPBE": -1.28}, {"member": "C", "r²SCAN": -0.87, "PBEsol": -0.91, "RPBE": -0.6}, {"member": "N", "r²SCAN": -0.64, "PBEsol": -0.65, "RPBE": -0.47}, {"member": "O", "note": "A form that counts at the boundary moves three or more of the host's atoms by over 0.6 Å in this narrow cell, so its energy may depend on the coverage. ", "r²SCAN": -0.85, "PBEsol": -0.82, "RPBE": -0.72}, {"member": "F", "r²SCAN": -0.75, "PBEsol": -0.69, "RPBE": -0.64}, {"member": "Mg", "r²SCAN": -0.47, "PBEsol": -0.5, "RPBE": -0.41}, {"member": "Al", "r²SCAN": -0.1, "PBEsol": -0.13, "RPBE": -0.05}, {"member": "Si", "r²SCAN": -0.14, "PBEsol": -0.15, "RPBE": -0.14}, {"member": "P", "r²SCAN": -0.5, "PBEsol": -0.47, "RPBE": -0.44}, {"member": "S", "r²SCAN": -0.7, "PBEsol": -0.64, "RPBE": -0.58}, {"member": "Cl", "r²SCAN": -0.9, "PBEsol": -0.8, "RPBE": -0.76}, {"member": "Sc", "note": "A form that counts at the boundary moves three or more of the host's atoms by over 0.6 Å in this narrow cell, so its energy may depend on the coverage. ", "r²SCAN": -0.7, "PBEsol": -0.63, "RPBE": -0.6}, {"member": "Ti", "r²SCAN": -0.3, "PBEsol": -0.29, "RPBE": -0.22}, {"member": "Mn", "r²SCAN": -0.24, "PBEsol": -0.14, "RPBE": -0.15}, {"member": "Co", "r²SCAN": -0.07}, {"member": "Ni", "r²SCAN": 0.01, "PBEsol": 0.02, "RPBE": 0.01}, {"member": "Zn", "r²SCAN": -0.12, "PBEsol": -0.13, "RPBE": -0.11}, {"member": "Ga", "r²SCAN": -0.13, "PBEsol": -0.15, "RPBE": -0.11}, {"member": "Ge", "r²SCAN": -0.25, "PBEsol": -0.25, "RPBE": -0.21}, {"member": "Y", "r²SCAN": -1.32, "PBEsol": -1.3, "RPBE": -1.14}, {"member": "Zr", "note": "A form that counts at the boundary moves three or more of the host's atoms by over 0.6 Å in this narrow cell, so its energy may depend on the coverage. In PBEsol, at the boundary, there's no value. Another form or spin state lies over 0.05 eV below r²SCAN's lowest there, in that method.", "r²SCAN": -0.86, "RPBE": -0.71}, {"member": "Ru", "r²SCAN": -0.09, "PBEsol": -0.05, "RPBE": 0.03}, {"member": "Pd", "r²SCAN": -0.31, "PBEsol": -0.3}, {"member": "Ag", "r²SCAN": -0.52, "PBEsol": -0.51, "RPBE": -0.44}, {"member": "In", "r²SCAN": -0.71, "PBEsol": -0.72, "RPBE": -0.6}, {"member": "Sb", "r²SCAN": -0.72, "PBEsol": -0.72, "RPBE": -0.58}, {"member": "Hf", "note": "A form that counts at the boundary moves three or more of the host's atoms by over 0.6 Å in this narrow cell, so its energy may depend on the coverage. ", "r²SCAN": -0.75, "PBEsol": -0.71, "RPBE": -0.63}, {"member": "Ta", "r²SCAN": -0.49, "PBEsol": -0.49, "RPBE": -0.35}, {"member": "Au", "r²SCAN": -0.55, "PBEsol": -0.53, "RPBE": -0.42}, {"member": "Bi", "r²SCAN": -1.09, "PBEsol": -1.1, "RPBE": -0.93}]}, {"quantity": "change in the ideal work of separation, in eV for each guest, when the boundary is parted into two free faces, with the guest in its lowest form on or just under either face", "methods_and_checks": [{"for": ["H", "B", "C", "N", "O", "F", "Mg", "Al", "Si", "P", "S", "Cl", "Sc", "Ti", "Ni", "Zn", "Ga", "Ge", "Y", "Zr", "Ru", "Pd", "Ag", "In", "Sb", "Hf", "Ta", "Au", "Bi"], "about": "r²SCAN relaxations, from a learned potential's search, with the other methods as single points on those structures, scaled to their own lattices. They're at 0 K, with one guest in a small periodic cell. In our tests on 14 cases in metals, twice the area moved the lowest segregation energy by 0.04 eV on average (6% of the mean size, and at most 0.20 eV), and the change in the work of separation by 0.05 eV on average (5% of the mean size, and at most 0.39 eV). Harder searches on other potentials found a form over 0.05 eV lower, in the bulk or at the boundary, in none of 40 random cases, and on the faces in 1 of 40. This sort passed its lab check, of the sign of a guest's effect on cohesion in metals. Most of those measurements are loose, and the size of the change is unchecked."}, {"for": ["Mn", "Co"], "about": "r²SCAN relaxations, from a learned potential's search, with the other methods as single points on those structures, scaled to their own lattices. They're at 0 K, with one guest in a small periodic cell. In our tests on 14 cases in metals, twice the area moved the lowest segregation energy by 0.04 eV on average (6% of the mean size, and at most 0.20 eV), and the change in the work of separation by 0.05 eV on average (5% of the mean size, and at most 0.39 eV). Harder searches on other potentials found a form over 0.05 eV lower, in the bulk or at the boundary, in none of 40 random cases, and on the faces in 1 of 40. This sort passed its lab check, of the sign of a guest's effect on cohesion in metals. Most of those measurements are loose, and the size of the change is unchecked."}], "members": [{"member": "H", "r²SCAN": -0.48, "PBEsol": -0.48, "RPBE": -0.39}, {"member": "B", "r²SCAN": 0.65, "PBEsol": 0.75, "RPBE": 0.63}, {"member": "C", "r²SCAN": -0.3, "RPBE": -0.33}, {"member": "N", "r²SCAN": -0.99, "PBEsol": -1.0, "RPBE": -0.94}, {"member": "O", "note": "A form that counts at the boundary moves three or more of the host's atoms by over 0.6 Å in this narrow cell, so its energy may depend on the coverage. ", "r²SCAN": -1.45, "PBEsol": -1.59, "RPBE": -1.37}, {"member": "F", "r²SCAN": -1.78, "PBEsol": -1.92, "RPBE": -1.73}, {"member": "Mg", "r²SCAN": -0.34, "PBEsol": -0.36, "RPBE": -0.11}, {"member": "Al", "r²SCAN": 0.02, "PBEsol": 0.03, "RPBE": 0.13}, {"member": "Si", "r²SCAN": -0.17, "PBEsol": -0.1, "RPBE": -0.04}, {"member": "P", "r²SCAN": -0.76, "PBEsol": -0.57, "RPBE": -0.65}, {"member": "S", "r²SCAN": -2.12, "PBEsol": -1.95, "RPBE": -1.93}, {"member": "Cl", "r²SCAN": -3.09, "PBEsol": -2.96, "RPBE": -2.77}, {"member": "Sc", "note": "A form that counts at the boundary moves three or more of the host's atoms by over 0.6 Å in this narrow cell, so its energy may depend on the coverage. ", "r²SCAN": 0.02, "PBEsol": -0.02, "RPBE": 0.28}, {"member": "Ti", "r²SCAN": 0.19, "PBEsol": 0.18, "RPBE": 0.12}, {"member": "Mn", "r²SCAN": 0.07}, {"member": "Co", "r²SCAN": 0.09}, {"member": "Ni", "r²SCAN": -0.03, "PBEsol": -0.03, "RPBE": -0.03}, {"member": "Zn", "r²SCAN": -0.16, "PBEsol": -0.16, "RPBE": -0.11}, {"member": "Ga", "r²SCAN": -0.29, "PBEsol": -0.27, "RPBE": -0.21}, {"member": "Ge", "r²SCAN": -0.47, "PBEsol": -0.41, "RPBE": -0.33}, {"member": "Y", "r²SCAN": -0.75, "PBEsol": -0.69, "RPBE": -0.31}, {"member": "Zr", "note": "A form that counts at the boundary moves three or more of the host's atoms by over 0.6 Å in this narrow cell, so its energy may depend on the coverage. In PBEsol, at the boundary, there's no value. Another form or spin state lies over 0.05 eV below r²SCAN's lowest there, in that method.", "r²SCAN": 0.48, "RPBE": 0.54}, {"member": "Ru", "r²SCAN": 0.04, "PBEsol": 0.0, "RPBE": -0.08}, {"member": "Pd", "r²SCAN": 0.18, "RPBE": 0.16}, {"member": "Ag", "r²SCAN": -0.22, "PBEsol": -0.17, "RPBE": -0.21}, {"member": "In", "r²SCAN": -0.57, "PBEsol": -0.54, "RPBE": -0.44}, {"member": "Sb", "r²SCAN": -1.26, "PBEsol": -1.13, "RPBE": -0.96}, {"member": "Hf", "note": "A form that counts at the boundary moves three or more of the host's atoms by over 0.6 Å in this narrow cell, so its energy may depend on the coverage. ", "r²SCAN": 0.59, "PBEsol": 0.54, "RPBE": 0.49}, {"member": "Ta", "r²SCAN": 0.32, "PBEsol": 0.33, "RPBE": 0.2}, {"member": "Au", "r²SCAN": -0.09, "PBEsol": -0.05, "RPBE": -0.1}, {"member": "Bi", "r²SCAN": -1.83, "PBEsol": -1.69, "RPBE": -1.41}]}]}